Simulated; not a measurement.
{"material": "I-43d Bi₄Si₃O₁₂(110) on F-43m AlSb(110)", "family": "junctions of semiconductors and insulators", "design": {"substrate": "AlSb", "film": "Bi4Si3O12", "fit": 1}, "method": "One abrupt interface between two stoichiometric slabs in vacuum, at 0 K, with the film strained to the substrate. Indices are on the axes of each space group's standard setting. Each crystal was relaxed beforehand in r²SCAN+rVV10 in VASP. The learned potential PET-MAD ranked its faces and endings, and with D3 chose the arrangement, and but for magnetic metals and some other magnets set the film's thinning and inner displacements and each slab's far face, which DFT holds as they are. r²SCAN+rVV10 in our DFT code (PAW, 480 eV, dipole correction) relaxed up to 6 Å on each side of the interface, and the same atoms of each slab alone, for up to three pairs of endings. The values are those of the pair with the highest work of separation less the cost of its two cuts, which is the potential's less what the bare slabs gain in DFT. Band edges are those of the unstrained bulk crystals in HSE06, plus any spin–orbit shift, lined up by the atoms' potentials in each slab's middle, and followed to the interface along any field there. The spin–orbit shifts of Bi₄Si₃O₁₂ are HSE06's own, on that build. They're how far the whole zone's edges move, against the mean potential, when the coupling is turned on. The spin–orbit shifts of AlSb are from r²SCAN in VASP.", "check_against_measurements": {"summary": "The valence offsets were compared with published measurements on 103 pairs, whatever face was measured, and the conduction offsets on 40, many of them derived from measured gaps. They were 0.91 and 0.93 eV off (root mean square). Half of the valence offsets were within 0.38 eV, but 19 missed by over 1 eV, and the worst by 3.9 eV. Sorted afterwards, those with a face that is said to be made neutral by a partly filled plane, or with a warning of a field, did no better than predicting no change, and those with a gap of over 6 eV were about 1.2 eV off. The work and the dipole are unchecked. About a fifth of the library was added after this comparison: most of its magnets, ordered alloys and semimetals, every crystal of over 24 atoms, and those with Pr, Nd or a noble gas.", "properties": {"valence offset": {"bar": "missed, with a mean error in a change of 0.92 eV, against a bar of 0.35 and 1.76 for predicting no change", "least_change_taken_as_resolved": "0.95 eV"}, "conduction offset": {"bar": "missed, with a mean error in a change of 0.70 eV, against a bar of 0.35 and 1.42 for predicting no change", "least_change_taken_as_resolved": "0.95 eV"}}}, "known_limit": "Our DFT code often warns that a k-mesh, which is shifted off Γ, lacks the crystal's symmetry. For 107 bulk crystals with that warning, the HSE06 gaps were within 0.1 eV of VASP's. Its effect on the slabs is untested.", "warnings": ["Only those faces of Bi₄Si₃O₁₂ that have small cells were tried, so it may have one of lower energy.", "Nothing tests how far the two crystals would react in time, or whether this interface could be grown. Other faces, endings or oxygen contents can give very different values."], "caution": "Some of these results are doubtful; see the notes after them.", "substrate": {"formula": "AlSb", "space_group": "F-43m", "lattice_lengths_A": [6.165, 6.165, 6.165], "face": "(110)", "cells_in_the_ending": 1, "outer_planes_before_relaxing": "AlSb, AlSb at 2.2 Å", "on_the_relaxed_bare_face": "each element's outermost atom lies at a depth of 0.0 Å for Sb and 0.8 Å for Al", "hse06_gap_eV": 1.55, "r2scan_rvv10_gap_without_spin_orbit_coupling_eV": 1.45, "spin_orbit_coupling_included": true, "bare_ionisation_energy_eV": 5.07, "bare_electron_affinity_eV": 3.51}, "film": {"formula": "Bi4Si3O12", "space_group": "I-43d", "lattice_lengths_A": [10.239, 10.239, 10.239], "face": "(110)", "cells_in_the_ending": 1, "outer_planes_before_relaxing": "O, Bi at 0.6 Å, O at 1.1 Å, BiSiO₂ at 1.7 Å (the cut goes through a plane of Bi₂, and leaves it partly filled, with Bi)", "on_the_relaxed_bare_face": "each element's outermost atom lies at a depth of 0.0 Å for O, 0.8 Å for Bi and 1.3 Å for Si", "note": "The lattice lengths are the unstrained crystal's, and the bare levels the strained film's.", "hse06_gap_eV": 4.69, "r2scan_rvv10_gap_without_spin_orbit_coupling_eV": 4.54, "spin_orbit_coupling_included": true, "bare_ionisation_energy_eV": 7.18, "bare_electron_affinity_eV": 2.49}, "fit": "2 cells of Bi₄Si₃O₁₂(110) on 6 of AlSb(110), with [001] along [1-1-1], in 161.3 Å² and 322 atoms; the film is strained by +4.3% and +4.3% in the plane and −1.6% along its normal", "values": {"valence_offset_eV": -2.32, "conduction_offset_eV": 0.82, "work_of_separation_J_per_m2": 0.65, "shortest_distance_across_A": 1.73, "interface_dipole_eV": -0.2, "alignment": "straddling (type I), with the lower conduction edge in AlSb and the higher valence edge in AlSb"}, "standard_errors": {}, "definitions": {"valence_offset_eV": "The film's valence edge less the substrate's.", "conduction_offset_eV": "The film's conduction edge less the substrate's.", "work_of_separation_J_per_m2": "The energy to part the interface into two relaxed slabs, with the film still strained.", "shortest_distance_across_A": "The shortest distance between an atom of the substrate and one of the film.", "interface_dipole_eV": "How far joining raises the film's levels against the substrate's, from where a common vacuum level puts them."}, "search": ["the learned potential PET-MAD, with D3's dispersion, relaxed 32 placings, and has a work of separation of 0.64 J/m² for this one", "AlSb ends, before relaxing and in one cell of its face, in AlSb, AlSb at 2.2 Å", "Bi₄Si₃O₁₂ ends, before relaxing and in one cell of its face, in O, Bi at 0.6 Å, O at 1.1 Å, BiSiO₂ at 1.7 Å (the cut goes through a plane of Bi₂, and leaves it partly filled, with Bi)"], "other_endings": [], "bonding": "shortest distance across 1.73 Å (O–Al, the film's atom first); contacts within 1.17 times their covalent radii and 0.7 Å of both atoms' shortest: O–Al 1.9 per nm² at 1.73–1.83 Å, Bi–Sb 1.2 per nm² at 2.94–3.15 Å", "structure": {"cell_A": [[8.719, 6.165, 0.0], [-8.719, 12.33, 0.0], [0.0, 0.0, 56.0]], "symbols": "Al Sb Al Sb Al Sb Al Sb Al Sb Al Sb Al Sb Al Sb Al Sb Al Sb Al Sb Al Sb Al Sb Al Sb Al Sb Al Sb Al Sb Al Sb Al Sb Al Sb Al Sb Al Sb Al Sb Al Sb Al Sb Al Sb Al Sb Al Sb Al Sb Al Sb Al Sb Al Sb Al Sb Al Sb Al Sb Al Sb Al Sb Al Sb Al Sb Al Sb Al Sb Al Sb Al Sb Al Sb Al Sb Al Sb Al Sb Al Sb Al Sb Al Sb Al Sb Al Sb Al Sb Al Sb Al Sb Al Sb Al Sb Al Sb Al Sb Al Sb Al Sb Al Sb Al Sb Al Sb Al Sb Al Sb O Bi O Si O O Bi O O Si O O Bi O O Si O O Bi Bi O O Si O O Bi O O Si O O Bi O O Si O O Bi Bi O O Si O O Bi O O Si O O Bi O O Si O O Bi Bi O O Si O O Bi O O Si O O Bi O O Si O O Bi Bi O O Si O O Bi O O Si O O Bi O O Si O Bi O O Bi O Si O O Bi O O Si O O Bi O O Si O O Bi Bi O O Si O O Bi O O Si O O Bi O O Si O O Bi Bi O O Si O O Bi O O Si O O Bi O O Si O O Bi Bi O O Si O O Bi O O Si O O Bi O O Si O O Bi Bi O O Si O O Bi O O Si O O Bi O O Si O Bi O", "substrate_atoms": 132, "positions_from_the_learned_potential_A": [[-4.37, 6.65, 7.77], [-2.18, 7.9, 6.96], [-2.18, 9.22, 9.29], [-4.36, 10.77, 9.43], [-4.36, 6.19, 11.59], [-2.18, 7.74, 11.54], [-2.18, 9.25, 13.75], [-4.36, 10.79, 13.75], [-4.36, 6.17, 15.93], [-2.18, 7.71, 15.93], [-2.18, 9.25, 18.11], [-4.36, 10.79, 18.11], [4.36, 12.33, 20.28], [-2.18, 7.71, 20.28], [-2.18, 9.25, 22.46], [-4.36, 10.79, 22.46], [-4.3, 6.15, 24.68], [-2.16, 7.75, 24.67], [-2.21, 9.24, 26.92], [-4.27, 10.97, 27.01], [-4.33, 6.63, 28.91], [-2.06, 8.02, 29.25], [-4.37, 12.82, 7.77], [-2.18, 14.06, 6.96], [-2.18, 15.39, 9.29], [4.36, 4.61, 9.43], [-4.36, 12.35, 11.59], [-2.18, 13.9, 11.54], [-2.18, 15.41, 13.75], [4.36, 4.62, 13.75], [-4.36, 12.33, 15.93], [-2.18, 13.87, 15.93], [-2.18, 15.41, 18.11], [4.36, 4.62, 18.11], [-4.36, 12.33, 20.28], [-2.18, 13.87, 20.28], [-2.18, 15.41, 22.46], [4.36, 4.62, 22.46], [-4.35, 12.33, 24.7], [-2.15, 13.85, 24.65], [-2.18, 15.3, 26.91], [4.35, 4.42, 26.64], [-4.27, 12.54, 29.37], [-2.17, 14.22, 29.41], [-0.01, 0.49, 7.77], [2.18, 1.73, 6.96], [2.18, 3.06, 9.29], [0.0, 4.61, 9.43], [-0.0, 0.02, 11.59], [2.18, 1.57, 11.54], [2.18, 3.08, 13.75], [0.0, 4.62, 13.75], [-0.0, 0.0, 15.93], [2.18, 1.54, 15.93], [2.18, 3.08, 18.11], [-0.0, 4.62, 18.11], [8.72, 6.17, 20.28], [2.18, 1.54, 20.28], [2.18, 3.08, 22.46], [0.0, 4.62, 22.46], [8.64, 6.23, 24.57], [-6.56, 13.84, 24.64], [2.17, 2.9, 26.94], [-0.09, 4.39, 26.78], [-0.07, 0.37, 28.39], [2.11, 1.55, 29.25], [-0.01, 6.65, 7.77], [2.18, 7.9, 6.96], [2.18, 9.22, 9.29], [0.0, 10.77, 9.43], [-0.0, 6.19, 11.59], [2.18, 7.74, 11.54], [2.18, 9.25, 13.75], [-0.0, 10.79, 13.75], [-0.0, 6.17, 15.93], [2.18, 7.71, 15.93], [2.18, 9.25, 18.11], [-0.0, 10.79, 18.11], [-0.0, 6.17, 20.28], [2.18, 7.71, 20.28], [2.18, 9.25, 22.46], [-0.0, 10.79, 22.46], [-0.02, 6.12, 24.69], [2.14, 7.73, 24.65], [2.25, 9.4, 26.79], [-0.02, 10.82, 26.8], [-0.2, 6.52, 28.29], [2.27, 7.37, 28.44], [-0.01, 12.82, 7.77], [2.18, 14.06, 6.96], [2.18, 15.39, 9.29], [0.0, 16.94, 9.43], [-0.0, 12.35, 11.59], [2.18, 13.9, 11.54], [2.18, 15.41, 13.75], [-0.0, 16.95, 13.75], [-0.0, 12.33, 15.93], [2.18, 13.87, 15.93], [2.18, 15.41, 18.11], [-0.0, 16.95, 18.11], [-0.0, 12.33, 20.28], [2.18, 13.87, 20.28], [2.18, 15.41, 22.46], [-0.0, 16.95, 22.46], [0.05, 12.36, 24.62], [2.25, 13.89, 24.61], [-6.46, 9.48, 26.62], [-0.06, 16.92, 26.64], [-0.14, 12.95, 28.35], [2.09, 14.21, 28.77], [4.35, 6.65, 7.77], [6.54, 7.9, 6.96], [6.54, 9.22, 9.29], [4.36, 10.77, 9.43], [4.36, 6.19, 11.59], [6.54, 7.74, 11.54], [6.54, 9.25, 13.75], [4.36, 10.79, 13.75], [4.36, 6.17, 15.93], [6.54, 7.71, 15.93], [6.54, 9.25, 18.11], [4.36, 10.79, 18.11], [4.36, 6.17, 20.28], [6.54, 7.71, 20.28], [6.54, 9.25, 22.46], [4.36, 10.79, 22.46], [4.31, 6.15, 24.63], [6.45, 7.73, 24.64], [6.4, 9.05, 26.99], [4.42, 10.89, 26.95], [4.39, 5.77, 28.87], [6.42, 7.57, 29.2], [0.88, 17.07, 49.04], [2.88, 6.89, 48.28], [4.64, 7.99, 48.0], [-8.14, 11.76, 47.71], [0.61, 1.06, 47.79], [1.96, 8.22, 46.88], [-2.11, 15.21, 47.36], [5.58, 10.32, 47.02], [2.49, 3.32, 46.89], [5.34, 8.74, 46.74], [-0.77, 17.46, 46.9], [6.79, 8.03, 46.35], [0.43, 2.56, 46.4], [3.17, 5.85, 46.24], [5.14, 4.11, 46.47], [3.53, 4.23, 46.05], [-0.91, 14.67, 45.73], [4.39, 8.63, 45.4], [2.53, 7.63, 44.78], [6.93, 6.02, 45.19], [0.2, 0.99, 44.69], [3.5, 3.75, 44.5], [-0.49, 15.08, 44.2], [1.11, 5.54, 44.01], [-0.77, 16.68, 43.95], [4.73, 10.6, 43.92], [2.65, 9.9, 43.69], [3.92, 6.64, 43.44], [1.15, 1.18, 43.31], [-1.39, 14.17, 43.18], [1.15, 2.75, 42.92], [2.53, 4.46, 42.75], [6.38, 6.47, 42.66], [5.34, 8.93, 42.64], [4.99, 7.34, 42.44], [-4.38, 14.86, 42.13], [-8.08, 12.59, 42.06], [-1.04, 17.44, 41.54], [-1.04, 3.56, 41.55], [0.64, 14.13, 41.02], [4.34, 7.16, 40.96], [-3.72, 15.04, 40.65], [5.35, 4.3, 40.44], [-2.34, 14.17, 40.43], [2.53, 9.08, 40.34], [1.16, 16.62, 40.16], [7.33, 6.48, 39.91], [1.15, 15.03, 39.75], [3.86, 11.39, 39.61], [2.65, 5.26, 39.35], [4.71, 5.98, 39.19], [-0.83, 2.78, 39.1], [1.15, 10.24, 39.08], [-0.47, 1.18, 38.88], [3.5, 8.34, 38.57], [0.13, 14.85, 38.48], [-1.68, 4.45, 37.97], [2.68, 12.16, 37.98], [4.48, 4.06, 37.47], [7.87, 6.8, 37.39], [3.89, 8.88, 37.08], [5.51, 8.69, 36.89], [3.54, 10.48, 36.86], [0.36, 16.77, 36.77], [-1.71, 16.05, 36.61], [-0.54, 3.73, 36.24], [5.52, 4.24, 36.2], [2.92, 7.97, 36.15], [5.49, 5.83, 35.8], [6.86, 7.54, 35.62], [2.06, 3.54, 35.49], [1.03, 15.06, 35.57], [0.65, 13.48, 35.31], [0.01, 17.84, 34.92], [-3.62, 15.69, 34.85], [3.35, 11.17, 34.47], [3.3, 6.62, 34.55], [4.87, 8.05, 34.1], [0.06, 13.35, 33.79], [-8.19, 11.71, 33.38], [0.91, 0.95, 33.02], [2.02, 8.22, 33.65], [-2.09, 15.68, 32.79], [5.42, 10.52, 33.23], [2.92, 3.49, 32.46], [5.42, 8.92, 32.82], [-0.55, 17.18, 32.39], [6.91, 8.37, 32.58], [0.17, 2.69, 32.07], [2.97, 6.15, 32.13], [5.24, 4.78, 32.33], [3.72, 4.72, 31.73], [4.41, 8.73, 31.55], [2.45, 8.09, 31.36], [3.84, 4.7, 30.12], [0.88, 7.82, 49.04], [-5.84, 9.97, 48.28], [-4.08, 11.07, 48.0], [0.58, 8.68, 47.71], [0.61, 10.31, 47.79], [-6.75, 11.31, 46.88], [-2.11, 5.96, 47.36], [-3.14, 13.4, 47.02], [2.49, 12.57, 46.89], [-3.38, 11.82, 46.74], [-0.77, 8.21, 46.9], [-1.93, 11.12, 46.35], [0.43, 11.81, 46.4], [-5.55, 8.94, 46.24], [-3.58, 7.19, 46.47], [3.53, 13.48, 46.05], [-0.91, 5.43, 45.73], [-4.33, 11.71, 45.4], [-6.19, 10.71, 44.78], [-1.79, 9.1, 45.19], [0.2, 10.24, 44.69], [3.5, 12.99, 44.5], [-0.49, 5.84, 44.2], [1.11, 14.79, 44.01], [-0.77, 7.43, 43.95], [-3.98, 13.68, 43.92], [-6.07, 12.98, 43.69], [-4.8, 9.73, 43.44], [1.15, 10.43, 43.31], [-1.39, 4.93, 43.18], [1.15, 12.0, 42.92], [2.53, 13.7, 42.75], [-2.34, 9.55, 42.66], [-3.38, 12.01, 42.64], [-3.72, 10.42, 42.44], [4.34, 11.78, 42.13], [0.64, 9.51, 42.06], [-1.04, 8.19, 41.54], [-1.04, 12.81, 41.55], [0.64, 4.88, 41.02], [-4.38, 10.24, 40.96], [-3.72, 5.79, 40.65], [-3.37, 7.38, 40.44], [-2.34, 4.93, 40.43], [-6.19, 12.16, 40.34], [1.16, 7.37, 40.16], [-1.39, 9.56, 39.91], [1.15, 5.78, 39.75], [-4.86, 14.47, 39.61], [2.65, 14.51, 39.35], [-4.0, 9.07, 39.19], [-0.83, 12.02, 39.1], [1.15, 0.99, 39.08], [-0.47, 10.43, 38.88], [-5.22, 11.42, 38.57], [0.13, 5.6, 38.48], [-1.68, 13.7, 37.97], [2.68, 2.91, 37.98], [-4.24, 7.15, 37.47], [-0.85, 9.89, 37.39], [-4.83, 11.97, 37.08], [-3.21, 11.77, 36.89], [-5.18, 13.56, 36.86], [0.36, 7.53, 36.77], [-1.71, 6.8, 36.61], [-0.53, 12.89, 36.3], [-3.21, 7.34, 36.25], [-5.71, 11.08, 36.01], [-3.23, 8.92, 35.77], [-1.8, 10.64, 35.65], [2.0, 12.57, 35.57], [0.87, 5.92, 35.41], [0.63, 4.29, 35.24], [-0.24, 8.72, 35.07], [-3.69, 6.37, 35.01], [-5.36, 14.51, 34.18], [-5.32, 9.68, 34.46], [-3.89, 11.04, 33.61], [0.11, 4.06, 33.7], [0.44, 8.72, 33.6], [0.61, 10.31, 33.2], [-6.77, 10.85, 33.14], [-1.9, 6.18, 33.5], [-3.69, 13.6, 32.79], [2.86, 12.53, 32.88], [-3.41, 12.04, 32.42], [-0.38, 7.77, 32.6], [-1.85, 11.79, 32.1], [0.23, 12.08, 32.16], [-5.31, 8.7, 31.9], [-3.27, 7.27, 32.44], [-4.79, 7.11, 31.91], [-4.29, 11.66, 30.98], [-6.26, 10.29, 30.97], [3.93, 12.42, 30.54]], "relaxed_positions_A": [[-4.37, 6.65, 7.77], [-2.18, 7.9, 6.96], [-2.18, 9.22, 9.29], [-4.36, 10.77, 9.43], [-4.36, 6.19, 11.59], [-2.18, 7.74, 11.54], [-2.18, 9.25, 13.75], [-4.36, 10.79, 13.75], [-4.36, 6.17, 15.93], [-2.18, 7.71, 15.93], [-2.18, 9.25, 18.11], [-4.36, 10.79, 18.11], [4.36, 12.33, 20.28], [-2.18, 7.71, 20.28], [-2.18, 9.25, 22.46], [-4.36, 10.79, 22.46], [-4.29, 6.14, 24.68], [-2.15, 7.74, 24.67], [-2.18, 9.23, 26.9], [-4.26, 10.94, 27.02], [-4.31, 6.6, 28.93], [-2.07, 8.06, 29.27], [-4.37, 12.82, 7.77], [-2.18, 14.06, 6.96], [-2.18, 15.39, 9.29], [4.36, 4.61, 9.43], [-4.36, 12.35, 11.59], [-2.18, 13.9, 11.54], [-2.18, 15.41, 13.75], [4.36, 4.62, 13.75], [-4.36, 12.33, 15.93], [-2.18, 13.87, 15.93], [-2.18, 15.41, 18.11], [4.36, 4.62, 18.11], [-4.36, 12.33, 20.28], [-2.18, 13.87, 20.28], [-2.18, 15.41, 22.46], [4.36, 4.62, 22.46], [-4.34, 12.33, 24.7], [-2.13, 13.84, 24.65], [-2.15, 15.34, 26.87], [4.39, 4.45, 26.65], [-4.29, 12.49, 29.36], [-2.19, 14.21, 29.4], [-0.01, 0.49, 7.77], [2.18, 1.73, 6.96], [2.18, 3.06, 9.29], [0.0, 4.61, 9.43], [-0.0, 0.02, 11.59], [2.18, 1.57, 11.54], [2.18, 3.08, 13.75], [0.0, 4.62, 13.75], [0.0, 0.0, 15.93], [2.18, 1.54, 15.93], [2.18, 3.08, 18.11], [0.0, 4.62, 18.11], [8.72, 6.17, 20.28], [2.18, 1.54, 20.28], [2.18, 3.08, 22.46], [0.0, 4.62, 22.46], [8.66, 6.23, 24.57], [-6.55, 13.85, 24.65], [2.2, 2.94, 26.93], [-0.05, 4.43, 26.81], [-0.01, 0.39, 28.44], [2.17, 1.61, 29.29], [-0.01, 6.65, 7.77], [2.18, 7.9, 6.96], [2.18, 9.22, 9.29], [0.0, 10.77, 9.43], [-0.0, 6.19, 11.59], [2.18, 7.74, 11.54], [2.18, 9.25, 13.75], [0.0, 10.79, 13.75], [0.0, 6.17, 15.93], [2.18, 7.71, 15.93], [2.18, 9.25, 18.11], [0.0, 10.79, 18.11], [0.0, 6.17, 20.28], [2.18, 7.71, 20.28], [2.18, 9.25, 22.46], [0.0, 10.79, 22.46], [-0.0, 6.13, 24.68], [2.16, 7.74, 24.66], [2.26, 9.39, 26.8], [-0.01, 10.83, 26.83], [-0.18, 6.53, 28.37], [2.32, 7.35, 28.49], [-0.01, 12.82, 7.77], [2.18, 14.06, 6.96], [2.18, 15.39, 9.29], [0.0, 16.94, 9.43], [-0.0, 12.35, 11.59], [2.18, 13.9, 11.54], [2.18, 15.41, 13.75], [0.0, 16.95, 13.75], [0.0, 12.33, 15.93], [2.18, 13.87, 15.93], [2.18, 15.41, 18.11], [0.0, 16.95, 18.11], [0.0, 12.33, 20.28], [2.18, 13.87, 20.28], [2.18, 15.41, 22.46], [0.0, 16.95, 22.46], [0.06, 12.35, 24.62], [2.26, 13.88, 24.61], [-6.46, 9.48, 26.6], [-0.02, 16.95, 26.68], [-0.11, 12.91, 28.45], [2.12, 14.2, 28.76], [4.35, 6.65, 7.77], [6.54, 7.9, 6.96], [6.54, 9.22, 9.29], [4.36, 10.77, 9.43], [4.36, 6.19, 11.59], [6.54, 7.74, 11.54], [6.54, 9.25, 13.75], [4.36, 10.79, 13.75], [4.36, 6.17, 15.93], [6.54, 7.71, 15.93], [6.54, 9.25, 18.11], [4.36, 10.79, 18.11], [4.36, 6.17, 20.28], [6.54, 7.71, 20.28], [6.54, 9.25, 22.46], [4.36, 10.79, 22.46], [4.33, 6.16, 24.62], [6.47, 7.74, 24.65], [6.46, 9.08, 26.98], [4.44, 10.89, 26.96], [4.48, 5.81, 28.86], [6.48, 7.63, 29.24], [0.82, 17.03, 48.98], [2.82, 6.85, 48.22], [4.58, 7.95, 47.94], [-8.2, 11.73, 47.65], [0.55, 1.02, 47.73], [1.91, 8.19, 46.82], [-2.17, 15.17, 47.3], [5.52, 10.28, 46.96], [2.43, 3.29, 46.83], [5.28, 8.7, 46.68], [-0.83, 17.42, 46.84], [6.73, 8.0, 46.29], [0.37, 2.53, 46.34], [3.11, 5.82, 46.18], [5.08, 4.07, 46.41], [3.47, 4.2, 45.99], [-0.97, 14.64, 45.67], [4.33, 8.59, 45.34], [2.47, 7.59, 44.72], [6.87, 5.98, 45.13], [0.15, 0.95, 44.63], [3.44, 3.71, 44.44], [-0.55, 15.05, 44.14], [1.05, 5.5, 43.95], [-0.83, 16.64, 43.89], [4.68, 10.56, 43.86], [2.6, 9.86, 43.63], [3.86, 6.61, 43.38], [1.09, 1.14, 43.25], [-1.45, 14.14, 43.12], [1.1, 2.71, 42.86], [2.47, 4.42, 42.69], [6.32, 6.43, 42.6], [5.28, 8.89, 42.58], [4.94, 7.3, 42.38], [-4.44, 14.82, 42.07], [-8.14, 12.55, 42.0], [-1.1, 17.4, 41.48], [-1.09, 3.53, 41.49], [0.58, 14.09, 40.96], [4.28, 7.12, 40.9], [-3.78, 15.0, 40.59], [5.29, 4.26, 40.38], [-2.4, 14.14, 40.37], [2.47, 9.04, 40.28], [1.1, 16.58, 40.11], [7.27, 6.44, 39.85], [1.09, 14.99, 39.69], [3.8, 11.35, 39.55], [2.59, 5.22, 39.29], [4.66, 5.95, 39.13], [-0.89, 2.74, 39.04], [1.09, 10.2, 39.02], [-0.53, 1.15, 38.82], [3.44, 8.3, 38.51], [0.07, 14.81, 38.42], [-1.74, 4.42, 37.91], [2.62, 12.12, 37.92], [4.42, 4.03, 37.42], [7.81, 6.77, 37.33], [3.83, 8.85, 37.02], [5.45, 8.65, 36.83], [3.48, 10.44, 36.8], [0.3, 16.74, 36.71], [-1.77, 16.02, 36.55], [-0.59, 3.69, 36.21], [5.46, 4.21, 36.14], [2.86, 7.92, 36.12], [5.42, 5.81, 35.78], [6.78, 7.48, 35.55], [2.02, 3.52, 35.5], [0.99, 15.01, 35.54], [0.61, 13.44, 35.27], [-0.12, 17.73, 34.81], [-3.69, 15.67, 34.81], [3.31, 11.15, 34.41], [3.2, 6.61, 34.46], [4.75, 8.09, 34.06], [0.03, 13.31, 33.74], [-8.22, 11.66, 33.32], [0.83, 0.91, 32.98], [1.93, 8.19, 33.66], [-2.07, 15.66, 32.56], [5.42, 10.51, 33.17], [2.96, 3.62, 32.46], [5.4, 8.91, 32.79], [-0.44, 17.09, 32.21], [6.89, 8.29, 32.69], [0.08, 2.65, 32.03], [3.02, 6.26, 32.05], [5.3, 4.86, 32.31], [3.77, 4.82, 31.7], [4.52, 8.71, 31.44], [2.5, 8.24, 31.28], [3.92, 4.72, 30.1], [0.82, 7.78, 48.98], [-5.9, 9.94, 48.22], [-4.14, 11.03, 47.94], [0.52, 8.64, 47.65], [0.55, 10.27, 47.73], [-6.81, 11.27, 46.82], [-2.17, 5.92, 47.3], [-3.2, 13.37, 46.96], [2.43, 12.53, 46.83], [-3.44, 11.78, 46.68], [-0.83, 8.17, 46.84], [-1.99, 11.08, 46.29], [0.37, 11.77, 46.34], [-5.61, 8.9, 46.18], [-3.64, 7.16, 46.41], [3.47, 13.44, 45.99], [-0.97, 5.39, 45.67], [-4.39, 11.68, 45.34], [-6.25, 10.67, 44.72], [-1.85, 9.07, 45.13], [0.15, 10.2, 44.63], [3.44, 12.96, 44.44], [-0.55, 5.8, 44.14], [1.05, 14.75, 43.95], [-0.83, 7.39, 43.89], [-4.04, 13.65, 43.86], [-6.12, 12.94, 43.63], [-4.86, 9.69, 43.38], [1.09, 10.39, 43.25], [-1.45, 4.89, 43.12], [1.1, 11.96, 42.86], [2.47, 13.67, 42.69], [-2.4, 9.52, 42.6], [-3.43, 11.97, 42.58], [-3.78, 10.38, 42.38], [4.28, 11.74, 42.07], [0.58, 9.47, 42.0], [-1.1, 8.15, 41.48], [-1.09, 12.77, 41.49], [0.58, 4.84, 40.96], [-4.44, 10.2, 40.9], [-3.78, 5.75, 40.59], [-3.43, 7.34, 40.38], [-2.4, 4.89, 40.37], [-6.25, 12.12, 40.28], [1.1, 7.33, 40.11], [-1.45, 9.52, 39.85], [1.09, 5.74, 39.69], [-4.92, 14.43, 39.55], [2.59, 14.47, 39.29], [-4.06, 9.03, 39.13], [-0.89, 11.99, 39.04], [1.09, 0.95, 39.02], [-0.53, 10.39, 38.82], [-5.27, 11.38, 38.51], [0.07, 5.56, 38.42], [-1.74, 13.66, 37.91], [2.62, 2.87, 37.92], [-4.3, 7.11, 37.42], [-0.91, 9.85, 37.33], [-4.89, 11.93, 37.02], [-3.27, 11.73, 36.83], [-5.24, 13.52, 36.8], [0.3, 7.49, 36.71], [-1.77, 6.77, 36.55], [-0.57, 12.86, 36.26], [-3.26, 7.32, 36.2], [-5.77, 11.04, 35.97], [-3.29, 8.9, 35.75], [-1.86, 10.59, 35.58], [1.95, 12.52, 35.53], [0.8, 5.89, 35.37], [0.59, 4.25, 35.21], [-0.37, 8.62, 35.0], [-3.75, 6.35, 34.96], [-5.38, 14.55, 34.09], [-5.37, 9.65, 34.41], [-3.92, 11.02, 33.6], [0.09, 4.01, 33.68], [0.36, 8.66, 33.54], [0.51, 10.28, 33.21], [-6.77, 10.84, 33.15], [-1.93, 6.18, 33.46], [-3.76, 13.58, 32.7], [2.82, 12.54, 32.86], [-3.46, 12.01, 32.38], [-0.43, 7.72, 32.52], [-1.89, 11.77, 32.07], [0.18, 12.02, 32.12], [-5.36, 8.71, 31.86], [-3.31, 7.3, 32.44], [-4.82, 7.13, 31.89], [-4.31, 11.58, 30.94], [-6.34, 10.3, 30.94], [3.92, 12.41, 30.54]], "largest_force_eV_per_A": 0.066}, "notes_on_the_results": {"warnings": ["Bi₄Si₃O₁₂'s bare levels, and so the dipole, are those of its partly filled plane, and may be far from a real surface's. So may the line-up, where the crystals hardly bond.", "Alone, the slab of Bi₄Si₃O₁₂ has rearranged, moving an atom of O by 1.3 Å. Its bare levels are that slab's, and the work is measured against it.", "The comparison with measurements had no search of the whole zone, and took every spin–orbit shift from r²SCAN, so it doesn't test how the edges of Bi₄Si₃O₁₂ are found here."]}, "run_times": ["structure search with the learned potential PET-MAD and D3 (322 atoms): 2,052 s on 16 vCPUs (AMD EPYC).", "r²SCAN+rVV10 potentials and edges of a bulk crystal in our DFT code, 2 runs (2 to 38 atoms): 8 to 25 s each on 16 vCPUs (AMD EPYC).", "HSE06 band edges of a bulk crystal in our DFT code (2 atoms): 15 s on 16 vCPUs (AMD EPYC).", "HSE06 band edges of a bulk crystal in our DFT code (38 atoms): 42 s on 60 vCPUs (AMD EPYC).", "r²SCAN+rVV10 relaxation of a slab in our DFT code, 3 runs (132 to 322 atoms): 135 to 3,553 s each on 16 vCPUs (Intel Xeon).", "r²SCAN+rVV10 single point of a slab in our DFT code, 3 runs (132 to 322 atoms): 116 to 713 s each on 16 vCPUs (Intel Xeon).", "HSE06 band edges of AlSb, at listed points and over the zone, in our DFT code (2 atoms): 10 s on 16 vCPUs (AMD EPYC).", "HSE06 band edges of Bi₄Si₃O₁₂, at listed points and over the zone, in our DFT code (38 atoms): 83 s on 16 vCPUs (Intel Xeon).", "HSE06 band edges of Bi₄Si₃O₁₂ over the zone, without and with spin–orbit coupling, each started from r²SCAN, in our DFT code (38 atoms): 3,776 s on 16 vCPUs (Intel Xeon)."]}